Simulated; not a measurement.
{"formula": "FrNaH2", "space_group": "P4/nmm", "property": "orbital make-up of the electronic states", "method": {"name": "r²SCAN, with Löwdin's projections of the states", "program": "our DFT code", "known_error": "In our tests on 61 crystals, our DFT code and VASP agreed within 0.05 eV on a centre and 1 point on a share nine times in ten, but another choice of orbitals often changes a share by 10 to 60% of itself, and typically moves a centre by 0.1 eV, or by 0.3 for an early metal's d and 0.7 for a metal's p."}, "notes": ["Our DFT code projects the states on free atoms' orbitals, made orthogonal by Löwdin's method, and our own script averages over energy, so counts and shares are approximate.", "A shell's centre is the mean energy of the middle 80% of its filled states, over all its element's atoms, and its marks are the means around their 10% and 90% points. Its count includes its share of the bonds, so a formally empty shell has one too.", "Energies are from the valence-band top, and states are counted down to −12 eV. A shell may have gaps between its marks, so its centre is a mean and needn't be a level. Weight in a distant band can pull a mark far out, and the centre too.", "The shares of the highest filled and the lowest empty state are means over any states that are degenerate with them. Those within 0.3 eV can differ, since a flatter band nearby can outweigh that state.", "The values leave out spin–orbit coupling.", "The remaining notes are on the crystal's structure and ground state.", "Nearly all the compounds of Fr from which the hull is built are copies of like elements' compounds, so a missing competing phase is likelier than usual.", "The gap in r²SCAN is typically 20 to 30% too narrow, by our tests."], "caution": "Some of these results are doubtful; see the notes after them.", "values": {"filled_shells": {"H 1s": {"electrons_per_atom": 1.6, "centre_eV": -0.89, "lower_mark_eV": -1.9, "upper_mark_eV": -0.3}}, "shares_within_0.3_eV_of_the_valence_band_top_percent": {"H 1s": 92, "the rest": 8}, "shares_within_0.3_eV_of_the_conduction_band_bottom_percent": {"H 1s": 3, "the rest": 97}, "shares_of_the_highest_filled_state_percent": {"H 1s": 97, "the rest": 3}, "shares_of_the_lowest_empty_state_percent": {"the rest": 100}}, "structure": {"origin_choice": 2, "cell": {"a": 4.552, "c": 9.042}, "sites": [["Fr", "2c", 0.25, 0.25, 0.3192], ["Na", "2c", 0.25, 0.25, 0.9213], ["H", "2a", 0.75, 0.25, 0], ["H", "2c", 0.25, 0.25, 0.6714]], "relaxed_in": "r²SCAN", "starting_structure": "a guess, made by putting other elements into another crystal's structure, with its cell estimated from like compounds, by learned potentials and a fit to DFT's volumes"}, "ground_state": {"method": "r²SCAN", "program": "our DFT code", "energy_above_hull_meV_per_atom": 3, "magnetic_order": "none"}, "notes_on_the_results": {"notes": ["The rest of the states lies in shells that aren't named, such as most elements' outer s, or in no orbital, as between the atoms. At the conduction-band bottom it is so large that the named shells are a poor description. Most metals' empty p shells aren't projected on, so their neighbours' counts and shares take in part of that weight."]}, "run_times": {"this_property": ["Our DFT code, r²SCAN single point with density of states (8 atoms, 108 k-points, 864-point k-mesh for the density of states): 14 s on 16 vCPUs (Intel Xeon)."]}}